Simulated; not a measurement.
{"material": "amorphous Ge₃₃As₆Te₆₁", "family": "chalcogenide glasses", "design": {"Ge": 33, "As": 6, "Sb": 0, "Si": 0, "Ga": 0, "chalcogens": {"Te": 100}}, "nominal_atomic_percent": {"Ge": 33, "As": 6, "Te": 61.0}, "method": "One small cell of this glass, which a learned potential quenched from the melt. r²SCAN-D3 in the DFT code relaxed the atoms without spin, in a cell whose volume the potential had set, and HSE06 was run on the result. A gap lies between a cell's highest filled and lowest empty levels at Γ. The gap without tail states leaves about four orbitals per hundred atoms out of each band. The formation energy is from the elements' crystals, with no correction. The quench is many orders of magnitude faster than any real melt's, and the glass has no hydrogen or pores, so a deposited film may be denser or lighter. This composition may crystallise or unmix when it is really melted. In tests r²SCAN-D3 lowered the potential's resting cells by 20 to 75 meV/atom, so the potential's structures are approximate.", "check_against_measurements": "None of these values has been checked against measurements.", "atoms_in_the_cell": {"As": 6, "Ge": 26, "Te": 49}, "shows_crystalline_order": false, "formation_energy_ev_per_atom": 0.068, "r2scan_gap_ev": 0.408, "r2scan_gap_without_tail_states_ev": 0.974, "hse06_gap_ev": 0.699, "hse06_gap_without_tail_states_ev": 1.317, "relaxation": {"converged": true, "steps": 17, "energy_change_ev": -2.671, "largest_force_left_ev_per_angstrom": 0.047}, "structure_from_the_learned_potential": {"cubic_cell_side_angstrom": 13.907, "positions_angstrom": {"As": [[6.943, 10.968, 0.872], [8.948, 9.368, 9.438], [0.434, 8.051, 1.584], [11.022, 10.124, 10.571], [2.366, 1.715, 13.402], [0.383, 6.0, 12.056]], "Ge": [[6.534, 10.422, 12.405], [8.351, 2.625, 13.301], [9.583, 3.207, 9.871], [3.547, 7.268, 6.984], [13.1, 10.48, 4.721], [5.733, 1.996, 4.036], [2.518, 4.696, 9.379], [12.845, 12.893, 4.027], [9.894, 7.178, 8.712], [0.193, 0.61, 0.06], [7.949, 8.607, 11.57], [7.045, 13.42, 6.513], [12.768, 11.24, 0.305], [3.955, 7.522, 11.465], [4.094, 12.41, 4.379], [13.37, 2.768, 9.04], [10.025, 12.18, 11.814], [6.566, 5.122, 8.771], [1.973, 1.359, 3.415], [10.105, 1.496, 2.591], [11.772, 9.901, 6.742], [13.147, 3.249, 3.204], [1.496, 9.657, 4.916], [4.252, 11.111, 6.501], [8.035, 5.127, 2.336], [5.696, 0.207, 13.021]], "Te": [[7.378, 12.511, 11.066], [13.66, 3.428, 11.599], [3.993, 10.052, 12.15], [0.606, 4.477, 7.5], [9.272, 10.198, 6.037], [13.336, 1.381, 5.126], [5.604, 4.682, 1.33], [12.341, 11.507, 8.761], [9.916, 8.218, 13.256], [10.36, 5.615, 10.739], [9.612, 10.871, 0.327], [4.357, 4.744, 7.281], [5.191, 4.685, 4.051], [7.888, 0.947, 1.312], [6.699, 12.492, 4.066], [13.025, 6.065, 0.467], [13.121, 12.968, 12.117], [3.907, 0.789, 1.428], [6.32, 8.522, 1.615], [8.349, 5.954, 7.03], [5.551, 8.833, 6.378], [10.165, 1.519, 11.789], [11.676, 5.32, 3.789], [1.804, 10.811, 7.242], [12.151, 9.106, 2.712], [3.194, 1.731, 9.561], [6.427, 6.465, 11.222], [3.134, 10.28, 2.995], [8.343, 7.6, 3.216], [12.131, 2.215, 0.939], [10.323, 12.96, 3.468], [11.042, 2.403, 7.887], [0.516, 9.393, 13.243], [9.411, 4.891, 0.106], [2.805, 5.823, 13.102], [5.263, 12.695, 8.276], [0.838, 0.554, 8.768], [1.694, 3.925, 2.762], [9.339, 12.626, 7.39], [3.58, 1.201, 5.534], [0.617, 12.688, 1.936], [5.936, 2.858, 12.215], [1.68, 7.091, 5.142], [12.196, 7.473, 7.53], [7.343, 2.1, 6.302], [2.35, 7.659, 9.344], [9.501, 3.609, 4.233], [6.947, 2.485, 9.409], [3.196, 13.678, 11.795]]}}, "structure_relaxed_by_dft": {"cubic_cell_side_angstrom": 13.907, "positions_angstrom": {"As": [[6.944, 10.881, 0.952], [8.757, 9.46, 9.451], [0.414, 7.951, 1.479], [10.888, 9.915, 10.676], [2.704, 1.477, 13.216], [0.372, 6.105, 12.005]], "Ge": [[6.516, 10.36, 12.503], [8.37, 2.46, 13.303], [9.427, 3.291, 9.775], [3.595, 7.407, 7.134], [13.11, 10.502, 4.727], [5.614, 2.124, 3.971], [2.075, 4.552, 9.288], [12.938, 12.888, 3.912], [9.527, 7.276, 8.584], [0.462, 0.516, 0.012], [7.973, 8.602, 11.632], [7.291, 13.604, 6.438], [12.798, 11.295, 0.313], [4.091, 7.434, 11.553], [4.351, 12.382, 4.604], [13.048, 2.896, 8.82], [10.045, 12.117, 11.982], [5.851, 5.239, 9.044], [2.01, 1.391, 3.094], [10.244, 1.521, 2.552], [11.683, 9.921, 6.729], [13.274, 3.027, 3.103], [1.535, 9.931, 5.118], [4.436, 11.183, 6.727], [8.31, 5.277, 2.312], [5.868, 13.754, 12.951]], "Te": [[7.418, 12.362, 11.067], [13.75, 3.533, 11.335], [3.962, 9.828, 12.699], [0.307, 4.468, 7.235], [9.209, 10.421, 6.096], [13.335, 1.274, 5.155], [5.989, 4.56, 1.49], [12.298, 11.305, 8.861], [9.847, 8.202, 13.403], [10.285, 5.678, 10.528], [9.587, 10.742, 0.567], [3.92, 4.797, 7.068], [4.901, 4.715, 4.066], [8.092, 0.663, 1.192], [6.878, 12.521, 4.087], [13.091, 5.842, 0.453], [13.397, 12.874, 12.074], [4.102, 0.86, 1.464], [6.189, 8.418, 1.484], [7.692, 6.032, 7.233], [5.715, 8.902, 6.681], [10.105, 1.564, 11.567], [11.941, 5.186, 3.783], [1.943, 11.184, 7.342], [12.197, 8.905, 2.856], [2.926, 1.987, 9.125], [6.553, 6.448, 11.708], [3.333, 10.396, 3.276], [8.252, 7.741, 3.196], [12.37, 2.078, 0.781], [10.516, 12.855, 3.134], [10.667, 2.374, 7.684], [0.369, 9.347, 13.173], [9.583, 4.655, 0.114], [2.816, 5.573, 12.882], [5.405, 13.046, 8.182], [0.52, 0.664, 8.906], [1.759, 4.058, 3.045], [9.646, 12.935, 7.275], [3.461, 0.92, 5.327], [0.826, 12.597, 1.897], [5.985, 2.551, 12.144], [1.71, 7.368, 5.337], [11.762, 7.397, 7.209], [7.258, 2.292, 6.264], [2.677, 8.219, 9.447], [9.485, 4.177, 4.42], [6.82, 2.574, 9.27], [3.356, 13.157, 12.004]]}}, "run_times": ["a learned potential's quench at 0.5 K/ps in LAMMPS, 4 melts to a run, 4 runs (400 atoms): 5,600 to 6,013 s each on 4 vCPUs (AMD EPYC).", "a learned potential's quench of 6 small cells in LAMMPS (78 atoms): 194 s on 4 vCPUs (AMD EPYC).", "r²SCAN-D3 relaxation, 6 runs (78 to 81 atoms): 100 to 333 s each on 16 vCPUs (AMD EPYC, Intel Xeon).", "r²SCAN-D3 single point, 6 runs (78 to 81 atoms): 9 to 23 s each on 16 vCPUs (AMD EPYC, Intel Xeon).", "HSE06 single point, 6 runs (78 to 81 atoms): 28 to 55 s each on 16 vCPUs (AMD EPYC, Intel Xeon)."]}